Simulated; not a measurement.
{"title": "Zr dissolved in Ta₅N₆", "series": ["Guests in Ta₅N₆, between the sites", "Guests in Ta₅N₆, on the Ta site", "Zr in conducting nitrides, between the sites", "Zr in conducting nitrides, on a metal's site"], "method": "Plane-wave PAW DFT in our DFT code, in a neutral periodic cell of the ideal crystal, of fixed size, at 0 K, with no zero-point energy or spin–orbit coupling. The learned potential PET-MAD-S 1.6 proposed starting structures, and gives none of the values. r²SCAN relaxed them with quicker settings: a 2×2×1 k-mesh, a smearing of 0.2 eV, coarser grids, larger cores for a host's late metals, and plane waves that fade out around 390 eV. r²SCAN's energies are single points at those structures, on a 7×7×3 mesh (interpolated from a coarser one) with that cutoff at 510 eV and a search for lower electronic and magnetic states, and are extrapolated from a smearing of 0.1 eV to none. PBEsol, RPBE and optB86b-vdW gave single points on the coarse mesh, with spin only where r²SCAN has moments and with those structures stretched to each one's own lattice, and take r²SCAN's correction for the mesh. Tantalum has 13 valence electrons.", "definitions": "A solution energy is that of putting one guest atom in the crystal, and is positive where that costs energy. The guest comes from hexagonal close-packed Zr. A removed host atom joins its own pure element (body-centred cubic Ta; N₂ gas), so energies for different sites aren't for one equilibrium. A relaxation volume is by how much the defect would swell the crystal at a fixed shape (which the bulk modulus also assumes), from the cell's pressure. The strain energy is roughly what that swelling would take off the solution energy, and hasn't been taken off.", "known_errors": "These solution energies haven't been checked against measurements. In tests, a final mesh 1.6 times as dense moved 9 solution energies by 0.03 eV on average (0.9% of their size, and 0.06 eV at most). Cells of twice the size moved 15 solution energies by 0.05 eV on average (1.4% of their size, and 0.19 eV at most). VASP in our DFT code's place moved 9 solution energies by 0.01 eV on average (0.3% of their size, and 0.03 eV at most).", "host": {"name": "Ta₅N₆", "structure": "Nb₅N₆ type, with ordered metal vacancies", "space_group": "P6_3/mcm (193)", "r²SCAN lattice constants, Å": [5.186, 5.186, 10.42], "r²SCAN bulk modulus, GPa": 306, "supercell": "176 sites, at least 10.37 Å from their images", "formation energy, eV per atom": {"r²SCAN": -1.3, "PBEsol": -1.31, "RPBE": -0.93, "optB86b-vdW": -1.3}, "r²SCAN mean Bader charges, e": {"Ta": 2.05, "N": -1.71}}, "sites": {"on the Ta site": {"solution energy, eV": {"against pure Ta": {"r²SCAN": -1.78, "PBEsol": -1.59, "RPBE": -1.66, "optB86b-vdW": -1.66}}, "agreement": "r²SCAN, PBEsol, RPBE and optB86b-vdW put it from -1.78 to -1.59 eV, a spread of 11% of r²SCAN's value.", "in r²SCAN": {"guest's nearest atoms' distances, Å": {"N": [2.18, 2.18, 2.18, 2.18, 2.18, 2.18]}, "guest's Bader charge, e": 2.25, "guest's Bader volume, Å³": 10.0, "guest's moment, μB": 0.0, "relaxation volume, Å³": 3.3, "those distances in the perfect crystal, Å": {"N": [2.13, 2.13, 2.13, 2.13, 2.13, 2.13]}, "guest's distance from the site, Å": 0.0, "largest move of a host atom, Å": 0.06, "strain energy of the fixed cell, eV": 0.01, "atoms around the guest (x y z from it, Å)": "N 0.82 -1.54 -1.30; N -1.75 0.06 -1.29; N 1.75 0.06 1.30; N 0.93 1.48 -1.30; N -0.82 -1.54 1.30; N -0.93 1.49 1.30; Ta 0.00 -3.02 0.00; Ta 2.61 1.51 0.00; Ta -2.62 1.51 0.00; Ta 1.75 -0.05 -2.61; Ta -0.84 1.54 -2.61; Ta -0.92 -1.50 -2.62; Ta 0.92 -1.50 2.62; Ta 0.84 1.54 2.62; Ta -1.76 -0.05 2.62", "each Wyckoff site's energy over the lowest, with the quicker settings, eV": [["4d", 0.0], ["6g", 0.62]]}}, "added, as an interstitial": {"solution energy, eV": {"r²SCAN": -0.12, "PBEsol": -0.3, "RPBE": 0.26, "optB86b-vdW": -0.3}, "agreement": "r²SCAN, PBEsol, RPBE and optB86b-vdW put it from -0.30 to 0.26 eV, a spread of 467% of r²SCAN's value, and differ on its sign.", "in r²SCAN": {"form": "The guest is on a site of Ta, 0.09 Å from its centre. An atom of Ta (3.2 Å from the guest) lies off the sites, 2.15 Å from an atom of N.", "guest's nearest atoms' distances, Å": {"N": [2.12, 2.15, 2.19, 2.21, 2.22, 2.26]}, "guest's Bader charge, e": 2.25, "guest's Bader volume, Å³": 10.1, "guest's moment, μB": 0.0, "relaxation volume, Å³": 11.5, "atoms around the guest (x y z from it, Å)": "N 0.80 1.47 1.31; N -0.80 1.48 -1.33; N -1.75 -0.16 1.30; N 1.75 -0.15 -1.33; N 0.88 -1.61 1.25; N -0.89 -1.58 -1.35; Ta -0.04 3.03 -0.01; Ta -2.65 -1.62 -0.03; Ta -0.94 1.41 2.63; Ta 1.72 -0.05 2.62; Ta 2.77 -1.50 -0.04; Ta 0.93 1.42 -2.66; Ta -1.74 -0.03 -2.66; Ta -0.17 -3.17 -0.02; Ta -0.87 -1.61 2.68; Ta 0.86 -1.61 -2.69", "strain energy of the fixed cell, eV": 0.07}}}, "notes_on_the_results": {"doubts": ["In r²SCAN this ideal crystal would gain by forming vacancies at any chemical potentials, so a real one probably differs from it, and nothing is given for an equilibrium."]}, "run_times": ["r²SCAN relaxation of the perfect supercell, in our DFT code (176 atoms): 78 s on 16 vCPUs (AMD EPYC).", "r²SCAN single points at the full cutoff, on the fine mesh with a search for lower electronic states, and on the coarse mesh, in our DFT code (176 atoms): 936 s on 32 vCPUs (Intel Xeon).", "single points in PBEsol, RPBE, optB86b-vdW, in our DFT code (176 atoms): 136 s on 8 vCPUs (AMD EPYC).", "relaxations of a reference crystal or molecule in each functional, in our DFT code, 8 runs (1 to 22 atoms): 5 to 45 s each on 8 vCPUs (AMD EPYC).", "a search for single sites' forms with the learned potential PET-MAD-S 1.6, which only proposes structures (176 atoms): 154 s on 4 vCPUs (AMD EPYC).", "r²SCAN relaxations of one site, in our DFT code (176 atoms): 234 s on 8 vCPUs (AMD EPYC 9755).", "r²SCAN single points at the full cutoff, on the fine mesh with a search for lower electronic states, and on the coarse mesh, in our DFT code, 7 runs (176 to 177 atoms): 40 to 61 s each on one H100.", "single points in PBEsol, RPBE, optB86b-vdW, in our DFT code, 2 runs (176 to 177 atoms): 12 to 36 s each on one H100.", "a search for forms and paths with the learned potential PET-MAD-S 1.6, which only proposes structures (177 atoms): 10,347 s on 8 vCPUs (AMD EPYC).", "a stretch of the search for the lowest path, which is many r²SCAN relaxations and elastic bands, in our DFT code, 2 runs (177 atoms): 603 to 652 s each on one H100.", "a search for forms and paths with the learned potential PET-OMat-S 1.0, which only proposes structures (177 atoms): 5,492 s on 8 vCPUs (AMD EPYC)."]}